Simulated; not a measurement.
{"formula": "Ba4LuPt3O12", "space_group": "C2/m", "property": "magnetic ground state among collinear orders", "method": {"name": "r²SCAN", "program": "dft", "known_error": "On oxides and halides that come out as metals without a U in our tests, it told rightly whether a magnet has a net moment or is an antiferromagnet in 25 of 44, and gave moments to 32 of 38 that have no magnetic order. Its competing phases and elements may have used any of our builds. Put on one zero, their energies agreed within 0.13 meV per atom in nine of ten, but about one magnetic run in fifty ended in another state."}, "notes": ["The moments are spins alone, and a site's is that within a sphere whose radius is about 0.4 of its atom's shortest bond.", "A label such as Pt1 counts that element's sites, in the structure's order.", "The values with spin–orbit coupling rest on a further run, with no atom moved and the spins started along c. All the others leave it out.", "Without a U, r²SCAN can turn an insulating oxide or halide with moments into a metal.", "r²SCAN can give a metal moments that are too large, or that the real one lacks, and can choose the wrong order."], "caution": "Some of these results are doubtful; see the notes after them.", "values": {"magnetic_order": "ferromagnetic", "kind_of_order_is_decided_in_this_method": false, "net_moment_μB_per_formula_unit": 0.97, "magnetisation_T": 0.038, "site_moments_μB": {"Pt1": 0.06, "Pt2": 0.13, "O1": 0.07, "O2": 0.03, "O3": 0.05}, "spin_polarisation_at_fermi_level_percent": -68, "with_spin_orbit": {"net_spin_moment_μB_per_formula_unit": 0.38}, "without_it_on_the_same_k_points": {"net_spin_moment_μB_per_formula_unit": 0.97}, "list_of_orders": [{"order": "parallel spins", "energy_meV_per_magnetic_atom": 0}, {"order": "no moments", "energy_meV_per_magnetic_atom": 6.7}]}, "structure": {"cell": {"a": 10.12, "b": 5.826, "c": 10.973, "beta": 112.96}, "sites": [["Ba", "4i", 0.1303, 0, 0.3709], ["Ba", "4i", 0.2781, 0, 0.8667], ["Lu", "2a", 0, 0, 0], ["Pt", "2d", 0, 0.5, 0.5], ["Pt", "4i", 0.4289, 0, 0.2317], ["O", "4i", 0.2317, 0, 0.0957], ["O", "4i", 0.378, 0, 0.6091], ["O", "8j", 0.0132, 0.2558, 0.863], ["O", "8j", 0.1138, 0.2768, 0.6454]], "relaxed_in": "r²SCAN", "starting_structure": "a guess, made by putting other elements into another crystal's structure, and relaxing or resizing it with learned potentials"}, "ground_state": {"method": "r²SCAN", "program": "dft", "energy_above_hull_meV_per_atom": 5}, "notes_on_the_results": {"notes": ["By their coarse meshes of k-points, the list's energies can be several meV off.", "The polarisation is averaged over about 0.1 eV, and is negative since it favours the minority spin.", "The magnetic order is undecided, since a rougher run with opposed spins, which are slight within the atomic spheres, ended near or below parallel spins and wasn't followed up. The values are for the lowest of the other states.", "No state is clearly lower than this one, of those found from seven collinear starts. The list's distances and energies, per magnetic atom, are from rougher runs with fewer k-points, on the structure relaxed from parallel spins. With the full k-points, and relaxed only where that promised a gain, the best other state lies 6.7 meV per magnetic atom higher. One rougher run, whose opposed spins are slight within the atomic spheres, ended 3.3 meV per magnetic atom above parallel spins, and isn't counted among the other states. So parallel spins may lead by less or not at all. The atoms that count as magnetic here are 2/3 of the Pt.", "The ground state's Fermi level lies about 0.2 eV below a gap of about 2.3 eV, with 1 hole between them for every 20 atoms. A functional without exact exchange, or a high symmetry, can spread out a carrier that the real crystal traps. The majority spin has a gap of 2.53 eV, with the Fermi level within 0.05 eV of its lower edge."]}}